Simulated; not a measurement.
{"series": "Pairs of Si on a site of Al with a defect between the sites in α-Al2O3, at the charge -1", "what_changes": "the partner", "about": "These values are gathered from the members' own records, and the series may have further members that aren't given here. A pair of members is compared in the methods that have both. The methods disagree on it if two put it in opposite orders, each by more than any stated margin, and it's otherwise too close to tell if one is within that margin. Signs are counted likewise. A percentage is null where the mean size is within the margin. Agreement between methods doesn't show that they're right.", "quantities": [{"quantity": "the relaxation volume with the Fermi level tied to the valence band's edge, in Å³", "methods_and_checks": ["Plane-wave PAW DFT, from supercells' stresses, with each method on its own lattice. Against measurements, and as a share of their mean size, HSE06 missed the volumes of 12 dopants in Si, Ge, GaAs and diamond by 20% on average, the pressure shifts of 16 levels in Si, Ge, GaAs and InP by 19%, and the traceless dipoles of 6 defects in Si and diamond by 26%, with every clear sign right. Most of those levels' shifts are largely the band's own. No other host was checked, and so no oxide or nitride."], "members": [{"member": "an interstitial H", "HSE06": 10.0, "DD-r²SCAN": 9.9, "r²SCAN": 10.1}, {"member": "an interstitial O", "HSE06": 7.3, "DD-r²SCAN": 7.2, "r²SCAN": 7.7}], "agreement": {"margin": 0.7, "all methods": {"on_each_member's_sign": {"agree": 2, "disagree": 0}, "on_each_pair's_order": {"agree": 1, "disagree": 0}}, "DD-r²SCAN against HSE06": {"on_each_member's_sign": {"agree": 2, "disagree": 0}, "on_each_pair's_order": {"agree": 1, "disagree": 0}, "mean_difference": -0.1, "mean_absolute_difference_as_percent_of_the_mean_size": 1.2, "mean_absolute_difference_in_changes_between_members_as_percent_of_their_mean_size": 0.0}, "r²SCAN against HSE06": {"on_each_member's_sign": {"agree": 2, "disagree": 0}, "on_each_pair's_order": {"agree": 1, "disagree": 0}, "mean_difference": 0.25, "mean_absolute_difference_as_percent_of_the_mean_size": 2.9, "mean_absolute_difference_in_changes_between_members_as_percent_of_their_mean_size": 11.1}}}]}